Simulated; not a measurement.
{"material": "Pmn2₁ Cu₂HgSiS₄(110) on Fd-3m ZnRh₂O₄(111)", "family": "junctions of semiconductors and insulators", "design": {"substrate": "ZnRh2O4", "film": "Cu2HgSiS4", "fit": 1}, "method": "One abrupt interface between two stoichiometric slabs in vacuum, at 0 K, with the film strained to the substrate. Indices are on the axes of each space group's standard setting. Each crystal was relaxed beforehand in r²SCAN+rVV10 in VASP. The learned potential PET-MAD ranked its faces and endings, and with D3 chose the arrangement, and but for magnetic metals and some other magnets set the film's thinning and inner displacements and each slab's far face, which DFT holds as they are. r²SCAN+rVV10 in our DFT code (PAW, 480 eV, dipole correction) relaxed up to 6 Å on each side of the interface, and the same atoms of each slab alone, for up to three pairs of endings. The values are those of the pair with the highest work of separation less the cost of its two cuts, which is the potential's less what the bare slabs gain in DFT. Band edges are those of the unstrained bulk crystals in HSE06, plus any spin–orbit shift from r²SCAN in VASP, lined up by the atoms' potentials in each slab's middle, and followed to the interface along any field there.", "check_against_measurements": {"summary": "The valence offsets were compared with published measurements on 103 pairs, whatever face was measured, and the conduction offsets on 40, many of them derived from measured gaps. They were 0.91 and 0.93 eV off (root mean square). Half of the valence offsets were within 0.38 eV, but 19 missed by over 1 eV, and the worst by 3.9 eV. Sorted afterwards, those with a face that is said to be made neutral by a partly filled plane, or with a warning of a field, did no better than predicting no change, and those with a gap of over 6 eV were about 1.2 eV off. The work and the dipole are unchecked. About a fifth of the library was added after this comparison: most of its magnets, ordered alloys and semimetals, every crystal of over 24 atoms, and those with Pr, Nd or a noble gas.", "properties": {"valence offset": {"bar": "missed, with a mean error in a change of 0.92 eV, against a bar of 0.35 and 1.76 for predicting no change", "least_change_taken_as_resolved": "0.95 eV"}, "conduction offset": {"bar": "missed, with a mean error in a change of 0.70 eV, against a bar of 0.35 and 1.42 for predicting no change", "least_change_taken_as_resolved": "0.95 eV"}}}, "known_limit": "Our DFT code often warns that a k-mesh, which is shifted off Γ, lacks the crystal's symmetry. For 107 bulk crystals with that warning, the HSE06 gaps were within 0.1 eV of VASP's. Its effect on the slabs is untested.", "warnings": ["Nothing tests how far the two crystals would react in time, or whether this interface could be grown. Other faces, endings or oxygen contents can give very different values."], "caution": "Some of these results are doubtful; see the notes after them.", "substrate": {"formula": "ZnRh2O4", "space_group": "Fd-3m", "lattice_lengths_A": [8.506, 8.506, 8.506], "face": "(111)", "cells_in_the_ending": 2, "outer_planes_before_relaxing": "Rh, Zn₂ at 0.6 Å, O₈ at 1.3 Å, Rh₆ at 2.5 Å", "on_the_relaxed_bare_face": "each element's outermost atom lies at a depth of 0.0 Å for Rh, 1.2 Å for Zn and 1.3 Å for O", "hse06_gap_eV": 2.93, "r2scan_rvv10_gap_without_spin_orbit_coupling_eV": 1.38, "spin_orbit_coupling_included": true, "bare_ionisation_energy_eV": 5.46, "bare_electron_affinity_eV": 2.53}, "film": {"formula": "Cu2HgSiS4", "space_group": "Pmn2_1", "lattice_lengths_A": [7.58, 6.42, 6.249], "face": "(110)", "cells_in_the_ending": 1, "outer_planes_before_relaxing": "HgS, CuS at 0.4 Å, CuS at 1.2 Å, SiS at 1.7 Å", "on_the_relaxed_bare_face": "each element's outermost atom lies at a depth of 0.0 Å for S, 0.6 Å for Hg, 1.0 Å for Cu and 1.6 Å for Si", "note": "The lattice lengths are the unstrained crystal's, and the bare levels the strained film's.", "hse06_gap_eV": 1.64, "r2scan_rvv10_gap_without_spin_orbit_coupling_eV": 0.74, "spin_orbit_coupling_included": true, "bare_ionisation_energy_eV": 5.79, "bare_electron_affinity_eV": 4.15}, "fit": "1 cell of Cu₂HgSiS₄(110) on 2 of ZnRh₂O₄(111), with [001] along [1-10], in 62.7 Å² and 220 atoms; the film is strained by +4.9% and −3.8% in the plane and −0.9% along its normal", "values": {"valence_offset_eV": 0.45, "conduction_offset_eV": -0.84, "work_of_separation_J_per_m2": 1.26, "shortest_distance_across_A": 2.0, "interface_dipole_eV": 0.77, "alignment": "straddling (type I), with the lower conduction edge in Cu₂HgSiS₄ and the higher valence edge in Cu₂HgSiS₄"}, "standard_errors": {}, "definitions": {"valence_offset_eV": "The film's valence edge less the substrate's.", "conduction_offset_eV": "The film's conduction edge less the substrate's.", "work_of_separation_J_per_m2": "The energy to part the interface into two relaxed slabs, with the film still strained.", "shortest_distance_across_A": "The shortest distance between an atom of the substrate and one of the film.", "interface_dipole_eV": "How far joining raises the film's levels against the substrate's, from where a common vacuum level puts them."}, "search": ["the learned potential PET-MAD, with D3's dispersion, relaxed 32 placings, and has a work of separation of 1.36 J/m² for this one", "ZnRh₂O₄(111) is made neutral by a partly filled outer plane, and ends, before relaxing and in 2 cells of its face, in Rh, Zn₂ at 0.6 Å, O₈ at 1.3 Å, Rh₆ at 2.5 Å", "Cu₂HgSiS₄ ends, before relaxing and in one cell of its face, in HgS, CuS at 0.4 Å, CuS at 1.2 Å, SiS at 1.7 Å"], "other_endings": [], "bonding": "shortest distance across 2.00 Å (Cu–O, the film's atom first); contacts within 1.17 times their covalent radii and 0.7 Å of both atoms' shortest: Cu–O 3.2 per nm² at 2.00–2.24 Å, S–Zn 1.6 per nm² at 2.32 Å, S–Rh 3.2 per nm² at 2.37–2.45 Å, Hg–Rh 1.6 per nm² at 2.62 Å, Cu–Rh 1.6 per nm² at 2.85 Å", "structure": {"cell_A": [[-3.007, 5.209, 0.0], [-9.021, -5.209, 0.0], [0.0, 0.0, 61.44]], "symbols": "Rh Zn Zn O O O O O O O O Rh Rh Rh Rh Rh Rh O O O O O O O O Zn Zn Rh Rh Zn Zn O O O O O O O O Rh Rh Rh Rh Rh Rh O O O O O O O O Zn Zn Rh Rh Zn Zn O O O O O O O O Rh Rh Rh Rh Rh Rh O O O O O O O O Zn Zn Rh Rh Zn Zn O O O O O O O O Rh Rh Rh Rh Rh Rh O O O O O O O O Zn Zn Rh Rh Zn Zn O O O O O O O O Rh Rh Rh Rh Rh Rh O O O O O O O O Zn Zn Rh Hg S Cu S Cu S Si S S Si S Cu S Cu S Hg Hg S Cu S Cu S Si S S Si S Cu S Cu S Hg Hg S Cu S Cu S Si S S Si S Cu S Cu S Hg Hg S Cu S Cu S Si S S Si S Cu S Cu S Hg Hg S Cu S Cu S Si S S Si S Cu S Cu S Hg", "substrate_atoms": 140, "positions_from_the_learned_potential_A": [[-3.06, 5.18, 6.5], [-6.09, 3.43, 7.72], [-8.98, -1.71, 7.65], [-10.67, -0.81, 7.76], [-4.39, 4.41, 7.8], [-9.04, -3.63, 7.76], [-4.62, -0.79, 7.89], [-7.41, -0.81, 7.89], [-6.0, 1.6, 7.89], [-9.02, 1.73, 7.98], [-3.0, 1.74, 7.98], [-7.51, 0.86, 8.97], [-10.52, 0.87, 8.97], [-6.01, -1.73, 8.96], [-1.51, 0.87, 8.99], [-4.52, 0.86, 8.97], [-3.01, 3.46, 8.98], [-3.01, 5.21, 10.09], [-6.01, -0.0, 10.1], [-7.41, -2.7, 10.16], [-7.63, 2.54, 10.17], [-9.05, 0.14, 10.16], [-4.38, 2.55, 10.17], [-1.63, 2.53, 10.16], [-2.98, 0.14, 10.18], [-6.02, 3.47, 10.84], [-9.01, -1.73, 10.84], [-9.02, 1.74, 11.43], [-3.01, 1.73, 11.44], [-0.0, -0.0, 12.05], [-6.01, 0.0, 12.05], [-7.63, 0.94, 12.71], [-10.41, 0.94, 12.71], [-6.01, -1.87, 12.71], [-1.62, 0.94, 12.71], [-4.39, 0.94, 12.71], [-3.01, 3.34, 12.71], [-6.01, 3.47, 12.81], [-9.02, -1.74, 12.81], [-4.51, 2.6, 13.89], [-7.52, 2.6, 13.89], [-3.01, 0.0, 13.89], [-7.52, -2.6, 13.89], [-1.5, 2.6, 13.89], [-9.02, 0.0, 13.89], [-9.02, 1.74, 14.98], [-3.01, 1.74, 14.98], [-4.39, -0.94, 15.07], [-4.63, 4.27, 15.07], [-6.01, 1.87, 15.07], [-10.41, -0.94, 15.07], [-7.63, -0.94, 15.07], [-9.02, -3.34, 15.07], [-0.0, -0.0, 15.74], [-6.01, 0.0, 15.74], [-6.01, 3.47, 16.35], [-9.02, -1.74, 16.35], [-9.02, 1.74, 16.96], [-3.01, 1.74, 16.96], [-4.63, 2.67, 17.62], [-7.4, 2.67, 17.62], [-3.01, -0.13, 17.62], [-7.63, -2.54, 17.62], [-10.41, -2.54, 17.62], [-9.02, -0.13, 17.62], [-0.0, -0.0, 17.72], [-6.01, 0.0, 17.72], [-10.53, -0.87, 18.8], [-4.51, 4.34, 18.8], [-9.02, -3.47, 18.8], [-4.51, -0.87, 18.8], [-7.52, -0.87, 18.8], [-6.01, 1.74, 18.8], [-6.01, 3.47, 19.89], [-9.02, -1.74, 19.89], [-1.39, 0.8, 19.99], [-10.64, 0.8, 19.99], [-3.01, 3.61, 19.99], [-7.4, 0.8, 19.99], [-4.63, 0.8, 19.99], [-6.01, -1.6, 19.99], [-9.02, 1.74, 20.65], [-3.01, 1.74, 20.65], [-0.0, -0.0, 21.26], [-6.01, 0.0, 21.26], [-6.01, 3.47, 21.87], [-9.02, -1.74, 21.87], [-10.64, -0.8, 22.54], [-4.39, 4.41, 22.54], [-9.02, -3.61, 22.54], [-4.63, -0.8, 22.54], [-7.4, -0.8, 22.54], [-6.01, 1.6, 22.54], [-9.02, 1.74, 22.63], [-3.01, 1.74, 22.63], [-7.52, 0.87, 23.72], [-10.53, 0.87, 23.72], [-6.01, -1.74, 23.72], [-1.5, 0.87, 23.72], [-4.51, 0.87, 23.72], [-3.01, 3.47, 23.72], [-0.0, -0.0, 24.8], [-6.01, 0.0, 24.8], [-7.4, -2.67, 24.9], [-4.63, -2.67, 24.9], [-9.02, 0.13, 24.9], [-4.39, 2.54, 24.9], [-1.62, 2.54, 24.9], [-3.01, 0.13, 24.9], [-6.01, 3.47, 25.55], [-9.02, -1.73, 25.6], [-9.02, 1.73, 26.19], [-3.01, 1.74, 26.16], [-8.99, -5.18, 26.79], [-6.02, -0.02, 26.79], [-7.62, 0.93, 27.44], [-7.39, -4.25, 27.5], [-6.03, -1.89, 27.45], [-1.59, 0.99, 27.41], [-4.43, 0.96, 27.4], [-2.98, 3.35, 27.41], [-3.01, -1.71, 27.48], [-8.98, -1.7, 27.55], [-4.52, 2.65, 28.59], [-4.5, -2.59, 28.61], [-3.01, 0.03, 28.55], [-7.5, -2.56, 28.71], [-10.49, -2.57, 28.61], [-8.97, 0.03, 28.68], [-5.97, -3.43, 29.66], [-3.0, 1.78, 29.57], [-4.4, -0.91, 29.62], [-1.61, -0.87, 29.6], [-6.0, 2.01, 29.87], [-10.34, -0.91, 29.81], [-7.59, -0.88, 29.85], [-9.03, -3.25, 29.9], [-9.02, -5.18, 30.19], [-5.96, 0.1, 30.12], [-9.33, -1.81, 31.39], [-4.86, -2.71, 54.38], [-6.45, -0.87, 54.94], [-5.0, 0.54, 53.98], [-5.41, 2.69, 54.54], [-8.33, -4.65, 53.17], [-9.21, -2.78, 53.91], [-7.89, -1.24, 53.39], [-9.08, 0.55, 53.29], [-3.12, 0.42, 52.81], [-5.26, 3.69, 52.67], [-3.17, 3.93, 52.3], [-1.71, 2.15, 52.25], [-6.88, -1.53, 51.49], [-8.48, 1.87, 51.51], [-6.31, 2.58, 51.13], [-5.12, 0.31, 51.09], [-11.71, 0.03, 50.06], [-10.06, -3.05, 50.05], [-8.35, -1.52, 49.76], [-9.24, 0.57, 49.73], [-5.91, 3.35, 49.02], [-3.87, 0.19, 48.8], [-2.53, 1.86, 48.52], [-3.74, 3.6, 48.39], [-6.96, -1.73, 47.97], [-9.06, 1.56, 47.84], [-6.95, 1.88, 47.56], [-5.65, 0.03, 47.34], [-1.57, 1.52, 46.63], [-3.21, 4.91, 46.6], [-10.06, 0.43, 46.3], [-8.87, -1.81, 46.24], [-6.49, 3.04, 45.27], [-4.82, -0.02, 45.2], [-3.1, 1.51, 44.91], [-3.99, 3.6, 44.87], [-9.68, 1.18, 44.17], [-7.63, -1.98, 43.95], [-6.3, -0.32, 43.66], [-7.5, 1.43, 43.54], [-1.71, 1.3, 43.11], [-3.8, 4.59, 42.99], [-10.71, -0.29, 42.71], [-9.42, -2.15, 42.49], [-5.34, -0.65, 41.78], [-6.98, 2.74, 41.74], [-4.81, 3.47, 41.45], [-3.61, 1.23, 41.38], [-10.26, 0.87, 40.42], [-8.59, -2.19, 40.35], [-6.87, -0.67, 40.05], [-7.76, 1.42, 40.02], [-4.43, 4.21, 39.31], [-2.38, 1.05, 39.09], [-10.07, -2.5, 38.81], [-11.27, -0.75, 38.69], [-5.47, -0.87, 38.26], [-7.57, 2.42, 38.13], [-5.46, 2.74, 37.85], [-4.16, 0.89, 37.63], [-9.11, -2.83, 36.92], [-10.75, 0.56, 36.89], [-8.58, 1.28, 36.58], [-7.45, -0.97, 36.67], [-5.08, 3.83, 35.44], [-3.27, 0.89, 35.49], [-1.59, 2.38, 34.98], [-11.54, -0.75, 35.28], [-8.16, 1.68, 34.29], [-5.94, -1.25, 34.49], [-4.82, 0.51, 34.02], [-6.04, 2.24, 33.69], [-8.91, -2.87, 33.48], [-11.37, 0.26, 33.42], [-9.42, 0.32, 32.56], [-7.88, -0.8, 33.64], [-4.08, 0.13, 32.1], [-3.14, -1.8, 31.34], [-3.77, 4.51, 32.24], [-2.54, 2.1, 31.94]], "relaxed_positions_A": [[-3.06, 5.18, 6.5], [-6.09, 3.43, 7.72], [-8.98, -1.71, 7.65], [-10.67, -0.81, 7.76], [-4.39, 4.41, 7.8], [-9.04, -3.63, 7.76], [-4.62, -0.79, 7.89], [-7.41, -0.81, 7.89], [-6.0, 1.6, 7.89], [-9.02, 1.73, 7.98], [-3.0, 1.74, 7.98], [-7.51, 0.86, 8.97], [-10.52, 0.87, 8.97], [-6.01, -1.73, 8.96], [-1.51, 0.87, 8.99], [-4.52, 0.86, 8.97], [-3.01, 3.46, 8.98], [-3.01, 5.21, 10.09], [-6.01, -0.0, 10.1], [-7.41, -2.7, 10.16], [-7.63, 2.54, 10.17], [-9.05, 0.14, 10.16], [-4.38, 2.55, 10.17], [-1.63, 2.53, 10.16], [-2.98, 0.14, 10.18], [-6.02, 3.47, 10.84], [-9.01, -1.73, 10.84], [-9.02, 1.74, 11.43], [-3.01, 1.73, 11.44], [0.0, 0.0, 12.05], [-6.01, 0.0, 12.05], [-7.63, 0.94, 12.71], [-10.41, 0.94, 12.71], [-6.01, -1.87, 12.71], [-1.62, 0.94, 12.71], [-4.39, 0.94, 12.71], [-3.01, 3.34, 12.71], [-6.01, 3.47, 12.81], [-9.02, -1.74, 12.81], [-4.51, 2.6, 13.89], [-7.52, 2.6, 13.89], [-3.01, 0.0, 13.89], [-7.52, -2.6, 13.89], [-1.5, 2.6, 13.89], [-9.02, 0.0, 13.89], [-9.02, 1.74, 14.98], [-3.01, 1.74, 14.98], [-4.39, -0.94, 15.07], [-4.63, 4.27, 15.07], [-6.01, 1.87, 15.07], [-10.41, -0.94, 15.07], [-7.63, -0.94, 15.07], [-9.02, -3.34, 15.07], [0.0, 0.0, 15.74], [-6.01, 0.0, 15.74], [-6.01, 3.47, 16.35], [-9.02, -1.74, 16.35], [-9.02, 1.74, 16.96], [-3.01, 1.74, 16.96], [-4.63, 2.67, 17.62], [-7.4, 2.67, 17.62], [-3.01, -0.13, 17.62], [-7.63, -2.54, 17.62], [-10.41, -2.54, 17.62], [-9.02, -0.13, 17.62], [0.0, 0.0, 17.72], [-6.01, 0.0, 17.72], [-10.53, -0.87, 18.8], [-4.51, 4.34, 18.8], [-9.02, -3.47, 18.8], [-4.51, -0.87, 18.8], [-7.52, -0.87, 18.8], [-6.01, 1.74, 18.8], [-6.01, 3.47, 19.89], [-9.02, -1.74, 19.89], [-1.39, 0.8, 19.99], [-10.64, 0.8, 19.99], [-3.01, 3.61, 19.99], [-7.4, 0.8, 19.99], [-4.63, 0.8, 19.99], [-6.01, -1.6, 19.99], [-9.02, 1.74, 20.65], [-3.01, 1.74, 20.65], [0.0, 0.0, 21.26], [-6.01, 0.0, 21.26], [-6.01, 3.47, 21.87], [-9.02, -1.74, 21.87], [-10.64, -0.8, 22.54], [-4.39, 4.41, 22.54], [-9.02, -3.61, 22.54], [-4.63, -0.8, 22.54], [-7.4, -0.8, 22.54], [-6.01, 1.6, 22.54], [-9.02, 1.74, 22.63], [-3.01, 1.74, 22.63], [-7.52, 0.87, 23.72], [-10.53, 0.87, 23.72], [-6.01, -1.74, 23.72], [-1.5, 0.87, 23.72], [-4.51, 0.87, 23.72], [-3.01, 3.47, 23.72], [0.0, 0.0, 24.8], [-6.01, 0.0, 24.8], [-7.4, -2.67, 24.9], [-4.63, -2.67, 24.9], [-9.02, 0.13, 24.9], [-4.39, 2.54, 24.9], [-1.62, 2.54, 24.9], [-3.01, 0.13, 24.9], [-6.01, 3.47, 25.53], [-9.01, -1.73, 25.57], [-9.02, 1.74, 26.18], [-3.0, 1.75, 26.16], [-8.99, -5.18, 26.79], [-6.02, -0.0, 26.77], [-7.61, 0.94, 27.44], [-7.39, -4.24, 27.51], [-6.02, -1.87, 27.44], [-1.58, 0.99, 27.41], [-4.43, 0.96, 27.41], [-2.98, 3.35, 27.41], [-3.0, -1.7, 27.48], [-8.98, -1.69, 27.55], [-4.51, 2.67, 28.59], [-4.49, -2.57, 28.6], [-3.0, 0.04, 28.55], [-7.5, -2.54, 28.71], [-10.48, -2.55, 28.61], [-8.96, 0.04, 28.67], [-5.97, -3.42, 29.61], [-2.99, 1.79, 29.57], [-4.39, -0.88, 29.6], [-1.57, -0.83, 29.55], [-6.0, 2.02, 29.87], [-10.33, -0.9, 29.81], [-7.56, -0.85, 29.83], [-9.03, -3.24, 29.9], [-8.99, -5.16, 30.2], [-5.95, 0.12, 30.16], [-9.35, -1.82, 31.43], [-4.86, -2.71, 54.42], [-6.44, -0.88, 54.97], [-4.99, 0.53, 54.01], [-5.41, 2.68, 54.58], [-8.33, -4.66, 53.2], [-9.2, -2.79, 53.94], [-7.89, -1.24, 53.42], [-9.08, 0.54, 53.32], [-3.12, 0.42, 52.85], [-5.26, 3.69, 52.7], [-3.17, 3.93, 52.34], [-1.7, 2.15, 52.28], [-6.87, -1.53, 51.53], [-8.48, 1.86, 51.55], [-6.31, 2.57, 51.16], [-5.12, 0.31, 51.13], [-11.71, 0.02, 50.09], [-10.06, -3.05, 50.08], [-8.35, -1.53, 49.8], [-9.24, 0.56, 49.76], [-5.91, 3.35, 49.06], [-3.86, 0.19, 48.84], [-2.53, 1.85, 48.55], [-3.73, 3.6, 48.43], [-6.96, -1.73, 48.0], [-9.05, 1.56, 47.88], [-6.94, 1.88, 47.6], [-5.65, 0.03, 47.38], [-1.57, 1.52, 46.67], [-3.21, 4.91, 46.63], [-10.06, 0.43, 46.34], [-8.86, -1.81, 46.27], [-6.48, 3.04, 45.31], [-4.81, -0.02, 45.24], [-3.09, 1.51, 44.94], [-3.99, 3.6, 44.91], [-9.68, 1.17, 44.2], [-7.63, -1.98, 43.98], [-6.3, -0.32, 43.7], [-7.5, 1.42, 43.58], [-1.7, 1.3, 43.15], [-3.8, 4.59, 43.02], [-10.71, -0.3, 42.74], [-9.41, -2.15, 42.52], [-5.34, -0.66, 41.81], [-6.98, 2.73, 41.78], [-4.8, 3.46, 41.48], [-3.61, 1.22, 41.42], [-10.25, 0.87, 40.45], [-8.58, -2.2, 40.38], [-6.86, -0.67, 40.09], [-7.76, 1.42, 40.05], [-4.42, 4.21, 39.35], [-2.38, 1.05, 39.13], [-10.07, -2.5, 38.85], [-11.27, -0.75, 38.72], [-5.47, -0.88, 38.29], [-7.57, 2.41, 38.17], [-5.46, 2.74, 37.89], [-4.16, 0.88, 37.67], [-9.11, -2.83, 36.96], [-10.75, 0.56, 36.92], [-8.56, 1.27, 36.61], [-7.43, -0.98, 36.68], [-5.07, 3.81, 35.48], [-3.28, 0.86, 35.51], [-1.6, 2.39, 35.06], [-11.55, -0.75, 35.32], [-8.18, 1.65, 34.27], [-5.95, -1.29, 34.5], [-4.83, 0.48, 34.05], [-6.04, 2.22, 33.72], [-8.96, -2.88, 33.51], [-11.39, 0.26, 33.45], [-9.42, 0.33, 32.62], [-7.92, -0.86, 33.7], [-4.12, 0.1, 32.1], [-3.23, -1.8, 31.28], [-3.77, 4.51, 32.24], [-2.53, 2.07, 31.94]], "largest_force_eV_per_A": 0.044}, "notes_on_the_results": {"warnings": ["Alone, the slab of ZnRh₂O₄ has states deep in its gap, as a face that isn't fully reconstructed does. Its bare levels, the dipole and the work may therefore be far from a real surface's, and so may the line-up where the crystals hardly bond.", "The joined cell has next to no gap in r²SCAN, so the offsets depend on how the states there are filled.", "The crystals have begun to react or mix, and the values include that. These atoms have lost at least half of their shortest bonds to their own crystal, and are bonded to the other: 1 S of Cu₂HgSiS₄ (from Cu to Zn)."]}, "run_times": ["structure search with the learned potential PET-MAD and D3 (220 atoms): 682 s on 16 vCPUs (AMD EPYC).", "r²SCAN+rVV10 potentials and edges of a bulk crystal in our DFT code, 2 runs (14 to 16 atoms): 8 to 10 s each on 16 vCPUs (AMD EPYC).", "HSE06 band edges of a bulk crystal in our DFT code, 2 runs (14 to 16 atoms): 9 to 31 s each on 16 vCPUs (AMD EPYC, Intel Xeon).", "r²SCAN+rVV10 relaxation of a slab in our DFT code, 3 runs (80 to 220 atoms): 98 to 2,232 s each on 16 vCPUs (Intel Xeon).", "r²SCAN+rVV10 single point of a slab in our DFT code, 3 runs (80 to 220 atoms): 70 to 405 s each on 16 vCPUs (Intel Xeon)."]}